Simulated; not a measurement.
{"formula": "LaZnSnH", "space_group": "P4/nmm", "property": "Bader charges", "method": {"name": "r²SCAN, with Bader's analysis of the density", "program": "our DFT code", "known_error": "In our tests on over 100 crystals, our DFT code's and VASP's mean charges of an element differed by 0.01 e in the median, and by about 0.3 e at most, in perchlorates, where our DFT code's match a calculation with all the electrons."}, "notes": ["A Bader charge is not an oxidation state: in a salt it's usually smaller, and in an alloy it also counts how the atoms share the space.", "Our own script averages the atoms' charges, and gives any maximum of the density on a bond between two like atoms of a non-metal or metalloid to those atoms.", "Electrons between the atoms, as in an electride, count as an atom's unless the density has a maximum there.", "The values leave out spin–orbit coupling."], "values": {"mean_charges_e": {"La": 1.57, "Zn": -0.07, "Sn": -0.83, "H": -0.67}, "mean_basin_volumes_Å3": {"La": 22.3, "Zn": 17.5, "Sn": 28.9, "H": 8.8}}, "structure": {"origin_choice": 2, "cell": {"a": 4.433, "c": 7.889}, "sites": [["La", "2c", 0.25, 0.25, 0.3475], ["Zn", "2a", 0.75, 0.25, 0], ["Sn", "2c", 0.25, 0.25, 0.7967], ["H", "2b", 0.75, 0.25, 0.5]], "relaxed_in": "r²SCAN", "starting_structure": "a guess, made by putting other elements into another crystal's structure, and relaxing or resizing it with learned potentials"}, "ground_state": {"method": "r²SCAN", "program": "our DFT code", "energy_above_hull_meV_per_atom": 0, "magnetic_order": "none"}, "run_times": {"this_property": ["Our DFT code, r²SCAN single point with Bader charges (8 atoms, 576 k-points): 33 s on 4 vCPUs (Intel Xeon)."]}}